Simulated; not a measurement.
{"series": "Ordered monolayers: R = 1H,1H,2H,2H-perfluorohexyl; bare GaN(10-10); 2.03 molecules per nm²", "what_changes": "the head", "about": "These values are gathered from the members' own records, and the series may have further members that aren't given here. A pair of members is compared in the methods that have both. The methods disagree on it if two put it in opposite orders, each by more than any stated margin, and it's otherwise too close to tell if one is within that margin. Signs are counted likewise. A percentage is null where the mean size is within the margin. Agreement between methods doesn't show that they're right.", "quantities": [{"quantity": "the energy of the equation, per molecule, in eV", "methods_and_checks": ["Plane-wave PAW DFT in VASP 6.6.1, at 0 K with no vibrations. rev-vdW-DF2 relaxed the structures, and r²SCAN+rVV10, optB88-vdW and BEEF-vdW are single points on those. These calculations missed our marks against measured monolayers, as their changes of work function are off by 69 to 87%, mostly too negative, and their energies are unchecked. A second, harder search of 55 random layers found a packing over 0.1 eV lower for 3 of them, by up to 0.3 eV (16%). It moved their changes of work function, which depend strongly on the packing, by about 0.14 eV (12%) on average, and by up to 1.6 eV."], "members": [{"member": "R–COOH → RCOO* + H*", "rev-vdW-DF2": -3.95, "r²SCAN+rVV10": -4.38, "optB88-vdW": -4.38, "BEEF-vdW": -3.73}, {"member": "R–PO(OH)₂ → RPO₃H* + H*", "note": "Protons moved as it relaxed. In each cell the molecules have given 2 to the face, where by the equation they give 1. The values are of the relaxed structure.", "rev-vdW-DF2": -5.58, "r²SCAN+rVV10": -6.1, "optB88-vdW": -5.98, "BEEF-vdW": -5.3}, {"member": "R–SH → RS* + H*", "rev-vdW-DF2": -3.17, "r²SCAN+rVV10": -3.5, "optB88-vdW": -3.5, "BEEF-vdW": -2.99}], "agreement": {"margin": 0.1, "all methods": {"on_each_member's_sign": {"agree": 3, "disagree": 0}, "on_each_pair's_order": {"agree": 3, "disagree": 0}}, "r²SCAN+rVV10 against rev-vdW-DF2": {"on_each_member's_sign": {"agree": 3, "disagree": 0}, "on_each_pair's_order": {"agree": 3, "disagree": 0}, "mean_difference": -0.427, "mean_absolute_difference_as_percent_of_the_mean_size": 10.1, "mean_absolute_difference_in_changes_between_members_as_percent_of_their_mean_size": 7.9}, "optB88-vdW against rev-vdW-DF2": {"on_each_member's_sign": {"agree": 3, "disagree": 0}, "on_each_pair's_order": {"agree": 3, "disagree": 0}, "mean_difference": -0.387, "mean_absolute_difference_as_percent_of_the_mean_size": 9.1, "mean_absolute_difference_in_changes_between_members_as_percent_of_their_mean_size": 4.1}, "BEEF-vdW against rev-vdW-DF2": {"on_each_member's_sign": {"agree": 3, "disagree": 0}, "on_each_pair's_order": {"agree": 3, "disagree": 0}, "mean_difference": 0.227, "mean_absolute_difference_as_percent_of_the_mean_size": 5.4, "mean_absolute_difference_in_changes_between_members_as_percent_of_their_mean_size": 4.1}}}, {"quantity": "the change of work function, in eV", "methods_and_checks": ["Plane-wave PAW DFT in VASP 6.6.1, at 0 K with no vibrations. rev-vdW-DF2 relaxed the structures, and r²SCAN+rVV10, optB88-vdW and BEEF-vdW are single points on those. These calculations missed our marks against measured monolayers, as their changes of work function are off by 69 to 87%, mostly too negative, and their energies are unchecked. A second, harder search of 55 random layers found a packing over 0.1 eV lower for 3 of them, by up to 0.3 eV (16%). It moved their changes of work function, which depend strongly on the packing, by about 0.14 eV (12%) on average, and by up to 1.6 eV."], "members": [{"member": "R–COOH → RCOO* + H*", "rev-vdW-DF2": -0.08, "r²SCAN+rVV10": -0.06, "optB88-vdW": -0.08, "BEEF-vdW": -0.02}, {"member": "R–PO(OH)₂ → RPO₃H* + H*", "note": "Protons moved as it relaxed. In each cell the molecules have given 2 to the face, where by the equation they give 1. The values are of the relaxed structure.", "rev-vdW-DF2": 1.08, "r²SCAN+rVV10": 1.17, "optB88-vdW": 1.09, "BEEF-vdW": 1.21}, {"member": "R–SH → RS* + H*", "rev-vdW-DF2": 0.62, "r²SCAN+rVV10": 0.67, "optB88-vdW": 0.63, "BEEF-vdW": 0.7}], "agreement": {"margin": 0.3, "all methods": {"on_each_member's_sign": {"agree": 2, "disagree": 0, "too_close_to_tell": 1}, "on_each_pair's_order": {"agree": 3, "disagree": 0}}, "r²SCAN+rVV10 against rev-vdW-DF2": {"on_each_member's_sign": {"agree": 2, "disagree": 0, "too_close_to_tell": 1}, "on_each_pair's_order": {"agree": 3, "disagree": 0}, "mean_difference": 0.0533, "mean_absolute_difference_as_percent_of_the_mean_size": 9.0, "mean_absolute_difference_in_changes_between_members_as_percent_of_their_mean_size": 6.0}, "optB88-vdW against rev-vdW-DF2": {"on_each_member's_sign": {"agree": 2, "disagree": 0, "too_close_to_tell": 1}, "on_each_pair's_order": {"agree": 3, "disagree": 0}, "mean_difference": 0.00667, "mean_absolute_difference_as_percent_of_the_mean_size": 1.1, "mean_absolute_difference_in_changes_between_members_as_percent_of_their_mean_size": 0.9}, "BEEF-vdW against rev-vdW-DF2": {"on_each_member's_sign": {"agree": 2, "disagree": 0, "too_close_to_tell": 1}, "on_each_pair's_order": {"agree": 3, "disagree": 0}, "mean_difference": 0.09, "mean_absolute_difference_as_percent_of_the_mean_size": 15.2, "mean_absolute_difference_in_changes_between_members_as_percent_of_their_mean_size": 6.0}}}]}